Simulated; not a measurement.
{"material": "P-4m2 AlInP₂(100) [zincblende (110)] on F-43m GaP(110)", "family": "junctions of semiconductors and insulators", "design": {"substrate": "GaP", "film": "AlInP2", "fit": 1}, "method": "One abrupt interface between two stoichiometric slabs in vacuum, at 0 K, with the film strained to the substrate. Indices are on the axes of each space group's standard setting. Each crystal was relaxed beforehand in r²SCAN+rVV10 in VASP. The learned potential PET-MAD ranked its faces and endings, and with D3 chose the arrangement, and but for magnetic metals and some other magnets set the film's thinning and inner displacements and each slab's far face, which DFT holds as they are. r²SCAN+rVV10 in our DFT code (PAW, 480 eV, dipole correction) relaxed up to 6 Å on each side of the interface, and the same atoms of each slab alone, for up to three pairs of endings. The values are those of the pair with the highest work of separation less the cost of its two cuts, which is the potential's less what the bare slabs gain in DFT. Band edges are those of the unstrained bulk crystals in HSE06, plus any spin–orbit shift from r²SCAN in VASP, lined up by the atoms' potentials in each slab's middle, and followed to the interface along any field there.", "check_against_measurements": {"summary": "The valence offsets were compared with published measurements on 103 pairs, whatever face was measured, and the conduction offsets on 40, many of them derived from measured gaps. They were 0.91 and 0.93 eV off (root mean square). Half of the valence offsets were within 0.38 eV, but 19 missed by over 1 eV, and the worst by 3.9 eV. Sorted afterwards, those with a face that is said to be made neutral by a partly filled plane, or with a warning of a field, did no better than predicting no change, and those with a gap of over 6 eV were about 1.2 eV off. The work and the dipole are unchecked. About a fifth of the library was added after this comparison: most of its magnets, ordered alloys and semimetals, every crystal of over 24 atoms, and those with Pr, Nd or a noble gas.", "properties": {"valence offset": {"bar": "missed, with a mean error in a change of 0.92 eV, against a bar of 0.35 and 1.76 for predicting no change", "least_change_taken_as_resolved": "0.95 eV"}, "conduction offset": {"bar": "missed, with a mean error in a change of 0.70 eV, against a bar of 0.35 and 1.42 for predicting no change", "least_change_taken_as_resolved": "0.95 eV"}}}, "known_limit": "Our DFT code often warns that a k-mesh, which is shifted off Γ, lacks the crystal's symmetry. For 107 bulk crystals with that warning, the HSE06 gaps were within 0.1 eV of VASP's. Its effect on the slabs is untested.", "warnings": ["Under this face, AlInP₂'s ordered cell has planes with unlike shares of In and Al, where a random alloy's are alike. So its bare levels and the values belong to this ordering and ending, and needn't be the alloy's.", "AlInP₂ is a small ordered cell, which stands for a crystal whose mixed atoms are usually disordered. Its gap and band edges may differ from a random one's by a few tenths of an eV.", "Nothing tests how far the two crystals would react in time, or whether this interface could be grown. Other faces, endings or oxygen contents can give very different values."], "substrate": {"formula": "GaP", "space_group": "F-43m", "lattice_lengths_A": [5.434, 5.434, 5.434], "face": "(110)", "cells_in_the_ending": 1, "outer_planes_before_relaxing": "GaP, GaP at 1.9 Å", "on_the_relaxed_bare_face": "each element's outermost atom lies at a depth of 0.0 Å for P and 0.6 Å for Ga", "hse06_gap_eV": 2.21, "r2scan_rvv10_gap_without_spin_orbit_coupling_eV": 1.79, "spin_orbit_coupling_included": true, "bare_ionisation_energy_eV": 5.75, "bare_electron_affinity_eV": 3.54}, "film": {"formula": "AlInP2", "space_group": "P-4m2", "lattice_lengths_A": [4.0, 4.0, 5.688], "face": "(100)", "cells_in_the_ending": 1, "outer_planes_before_relaxing": "AlP, InP at 2.0 Å", "on_the_relaxed_bare_face": "each element's outermost atom lies at a depth of 0.0 Å for P, 0.7 Å for Al and 2.2 Å for In", "note": "The lattice lengths are the unstrained crystal's, and the bare levels the strained film's.", "hse06_gap_eV": 2.19, "r2scan_rvv10_gap_without_spin_orbit_coupling_eV": 1.84, "spin_orbit_coupling_included": true, "bare_ionisation_energy_eV": 5.8, "bare_electron_affinity_eV": 3.61}, "fit": "1 cell of AlInP₂(100) on 1 of GaP(110), with [010] along [1-10], in 20.9 Å² and 40 atoms; the film is strained by −3.9% and −4.5% in the plane and +3.3% along its normal", "values": {"valence_offset_eV": -0.06, "conduction_offset_eV": -0.08, "work_of_separation_J_per_m2": 2.18, "shortest_distance_across_A": 2.34, "interface_dipole_eV": -0.01, "alignment": "between types I and II, as the two valence edges are nearly level"}, "standard_errors": {}, "definitions": {"valence_offset_eV": "The film's valence edge less the substrate's.", "conduction_offset_eV": "The film's conduction edge less the substrate's.", "work_of_separation_J_per_m2": "The energy to part the interface into two relaxed slabs, with the film still strained.", "shortest_distance_across_A": "The shortest distance between an atom of the substrate and one of the film.", "interface_dipole_eV": "How far joining raises the film's levels against the substrate's, from where a common vacuum level puts them."}, "search": ["the learned potential PET-MAD, with D3's dispersion, relaxed 32 placings of 2 pairs of endings, and has a work of separation of 2.15 J/m² for this one", "GaP ends, before relaxing and in one cell of its face, in GaP, GaP at 1.9 Å", "AlInP₂ ends, before relaxing and in one cell of its face, in AlP, InP at 2.0 Å", "AlInP₂'s indices are on its ordered cell's axes, and its (100) is the (110) face of its parent zincblende"], "other_endings": ["in the same DFT with AlInP₂ ending in InP, AlP at 2.0 Å, which ranks 0.21 J/m² behind: valence offset −0.08 eV, conduction offset −0.11 eV, dipole −0.22 eV and work of separation 1.97 J/m², with a bare ionisation energy of 5.61 eV for AlInP₂ and P–Ga nearest across (its joined cell's furthest atom, of P, moved 0.09 Å)"], "bonding": "shortest distance across 2.34 Å (P–Ga, the film's atom first); contacts within 1.17 times their covalent radii and 0.7 Å of both atoms' shortest: P–Ga 4.8 per nm² at 2.34 Å, Al–P 4.8 per nm² at 2.36 Å", "structure": {"cell_A": [[3.843, 0.0, 0.0], [0.0, 5.434, 0.0], [0.0, 0.0, 51.2]], "symbols": "Ga P Ga P Ga P Ga P Ga P Ga P Ga P Ga P Ga P Ga P In P Al P In P Al P In P Al P In P Al P In P Al P", "substrate_atoms": 20, "positions_from_the_learned_potential_A": [[1.92, 2.34, 7.13], [3.84, 1.2, 6.53], [3.84, 0.0, 8.58], [1.92, 4.08, 8.67], [1.92, 2.7, 10.59], [3.84, 1.34, 10.56], [0.0, 0.0, 12.49], [1.92, 4.08, 12.49], [1.92, 2.72, 14.41], [0.0, 1.36, 14.41], [0.0, 0.0, 16.34], [1.92, 4.08, 16.34], [1.92, 2.72, 18.26], [0.0, 1.36, 18.26], [0.0, 5.43, 20.17], [1.92, 4.07, 20.18], [1.92, 2.71, 22.1], [3.84, 1.36, 22.07], [0.0, 5.42, 23.96], [1.92, 4.07, 24.03], [3.84, 4.97, 44.08], [1.92, 3.59, 44.67], [1.93, 2.65, 42.49], [0.0, 1.35, 42.4], [0.0, 5.37, 40.32], [1.92, 3.79, 40.38], [1.92, 2.67, 38.3], [0.0, 1.37, 38.3], [3.84, 5.39, 36.23], [1.92, 3.82, 36.23], [1.92, 2.67, 34.16], [0.0, 1.37, 34.17], [3.84, 5.39, 32.1], [1.92, 3.82, 32.1], [1.92, 2.66, 30.05], [3.84, 1.36, 30.03], [0.0, 5.41, 27.94], [1.92, 3.83, 28.0], [1.92, 2.69, 25.94], [3.84, 1.37, 25.85]], "relaxed_positions_A": [[1.92, 2.34, 7.13], [3.84, 1.2, 6.53], [3.84, 0.0, 8.58], [1.92, 4.08, 8.67], [1.92, 2.7, 10.59], [3.84, 1.34, 10.56], [0.0, 0.0, 12.49], [1.92, 4.08, 12.49], [1.92, 2.72, 14.41], [0.0, 1.36, 14.41], [0.0, 0.0, 16.34], [1.92, 4.08, 16.34], [1.92, 2.72, 18.26], [0.0, 1.36, 18.26], [0.0, 5.43, 20.17], [1.92, 4.07, 20.18], [1.92, 2.71, 22.1], [3.84, 1.36, 22.07], [0.0, 5.42, 23.96], [1.92, 4.07, 24.03], [3.84, 4.97, 44.08], [1.92, 3.59, 44.67], [1.93, 2.65, 42.49], [0.0, 1.35, 42.4], [0.0, 5.37, 40.32], [1.92, 3.79, 40.38], [1.92, 2.67, 38.3], [0.0, 1.37, 38.3], [3.84, 5.39, 36.23], [1.92, 3.82, 36.23], [1.92, 2.67, 34.16], [0.0, 1.37, 34.17], [3.84, 5.39, 32.1], [1.92, 3.82, 32.1], [1.92, 2.66, 30.05], [3.84, 1.36, 30.03], [0.0, 5.41, 27.94], [1.92, 3.83, 28.0], [1.92, 2.69, 25.94], [3.84, 1.37, 25.85]], "largest_force_eV_per_A": 0.073}, "run_times": ["structure search with the learned potential PET-MAD and D3 (40 atoms): 99 s on 16 vCPUs (AMD EPYC).", "r²SCAN+rVV10 potentials and edges of a bulk crystal in our DFT code, 2 runs (2 to 4 atoms): 3 to 5 s each on 16 vCPUs (AMD EPYC).", "HSE06 band edges of a bulk crystal in our DFT code, 2 runs (2 to 4 atoms): 7 to 8 s each on 16 vCPUs (AMD EPYC, Intel Xeon).", "r²SCAN+rVV10 relaxation of a slab in our DFT code, 5 runs (20 to 40 atoms): 25 to 43 s each on 16 vCPUs (AMD EPYC, Intel Xeon).", "r²SCAN+rVV10 single point of a slab in our DFT code, 5 runs (20 to 40 atoms): 7 to 27 s each on 16 vCPUs (AMD EPYC, Intel Xeon)."]}